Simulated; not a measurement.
{"formula": "Ca2Cu3In", "space_group": "Fmmm", "property": "Bader charges", "method": {"name": "r²SCAN, with Bader's analysis of the density", "program": "our DFT code", "known_error": "In our tests on over 100 crystals, our DFT code's and VASP's mean charges of an element differed by 0.01 e in the median, and by about 0.3 e at most, in perchlorates, where our DFT code's match a calculation with all the electrons."}, "notes": ["A Bader charge is not an oxidation state: in a salt it's usually smaller, and in an alloy it also counts how the atoms share the space.", "Our own script averages the atoms' charges, and gives any maximum of the density on a bond between two like atoms of a non-metal or metalloid to those atoms.", "Electrons between the atoms, as in an electride, count as an atom's unless the density has a maximum there."], "structure": {"cell": {"a": 7.865, "b": 8.743, "c": 15.083}, "sites": [["Ca", "8f", 0.25, 0.25, 0.25], ["Ca", "8g", 0.2404, 0, 0], ["Cu", "8i", 0, 0, 0.1608], ["Cu", "16m", 0, 0.2594, 0.4197], ["In", "8i", 0, 0, 0.3345]], "relaxed_in": "r²SCAN", "starting_structure": "a guess, made by putting other elements into a known structure and scaling its cell"}, "values": {"mean_charges_e": {"Ca": 1.39, "Cu": -0.7, "In": -0.67}, "mean_basin_volumes_Å3": {"Ca": 14.6, "Cu": 23.2, "In": 30.8}}, "ground_state": {"method": "r²SCAN", "program": "our DFT code", "energy_above_hull_meV_per_atom": 144, "magnetic_order": "none"}, "run_times": {"this_property": ["Our DFT code, r²SCAN single point with Bader charges (12 atoms, 400 k-points): 20 s on 16 vCPUs (AMD EPYC)."]}}